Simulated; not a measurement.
{"formula": "Pm6NiSi2S14", "space_group": "P3", "property": "magnetic ground state among collinear orders", "method": {"name": "r²SCAN", "program": "our DFT code", "known_error": "On insulators without a U in our tests, it told rightly whether a magnet has a net moment or is an antiferromagnet in 124 of 135, missed measured ordered moments by 0.4 μB on average, and gave an order to 9 of 22 that really have none. Its competing phases and elements may have used any of our builds. Put on one zero, their energies agreed within 0.13 meV per atom in nine of ten, but about one magnetic run in fifty ended in another state."}, "notes": ["The moments are spins alone, and a site's is that within a sphere whose radius is about 0.4 of its atom's shortest bond.", "A label such as S3 counts that element's sites, in the structure's order.", "Pm is calculated as trivalent, with its 4f electrons held in the core, so their moment and levels are left out. Its PAW file is pslibrary's, regenerated with an added f projector that was set by agreement with VASP."], "caution": "Some of these results are doubtful; see the notes after them.", "structure": {"cell": {"a": 10.086, "c": 5.701}, "sites": [["Pm", "3d", 0.1255, 0.3553, 0], ["Pm", "3d", 0.3561, 0.2313, 0.5009], ["Ni", "1a", 0, 0, 0.2693], ["Si", "1b", "1/3", "2/3", 0.4109], ["Si", "1c", "2/3", "1/3", 0.9174], ["S", "1b", "1/3", "2/3", 0.7781], ["S", "1c", "2/3", "1/3", 0.2842], ["S", "3d", 0.0832, 0.2416, 0.5022], ["S", "3d", 0.1106, 0.5868, 0.2687], ["S", "3d", 0.2407, 0.1547, 0.0327], ["S", "3d", 0.5225, 0.1109, 0.774]], "relaxed_in": "r²SCAN", "starting_structure": "a guess, made by putting other elements into another crystal's structure, and relaxing or resizing it with learned potentials"}, "values": {"magnetic_order_without_4f_moments": "ferromagnetic", "kind_of_order_is_decided_in_this_method": false, "net_moment_without_4f_moments_μB_per_formula_unit": 2.0, "magnetisation_without_4f_moments_T": 0.046, "site_moments_without_4f_moments_μB": {"Ni": 1.43, "S3": 0.06, "S5": 0.06}, "list_of_orders": [{"order": "spins opposed in none of the Ni–Ni pairs at 5.70 Å and 2/3 at 10.09 Å", "energy_meV_per_magnetic_atom": -0.8}, {"order": "spins opposed in all of the Ni–Ni pairs at 5.70 Å and 2/3 at 10.09 Å", "energy_meV_per_magnetic_atom": -0.6}, {"order": "spins opposed in all of the Ni–Ni pairs at 5.70 Å and none at 10.09 Å", "energy_meV_per_magnetic_atom": -0.1}, {"order": "parallel spins", "energy_meV_per_magnetic_atom": 0}]}, "ground_state": {"method": "r²SCAN", "program": "our DFT code", "energy_above_hull_meV_per_atom": 0}, "notes_on_the_results": {"notes": ["By their coarse meshes of k-points, the list's energies can be several meV off.", "The magnetic order is undecided, since the lowest states are too close to rank with confidence. One of them has opposed spins and no net moment, and the values are for another.", "No state is clearly lower than this one, of those found from five collinear starts. The list's distances and energies, per Ni, are from rougher runs with fewer k-points, on the structure relaxed from parallel spins. With the full k-points, and relaxed only where that promised a gain, the best other state lies 0.5 meV per Ni lower. That is so slight that parallel spins are shown by convention. The gap depends on the order: in r²SCAN and on the same k-points, another state, with opposed spins and no net moment, has a gap that is 0.06 eV wider. The list leaves out the state without moments, which lies at +1117.", "Without a U, the gap in r²SCAN of a compound with moments on an open d shell can be several times too narrow."]}}